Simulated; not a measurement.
{"formula": "Hf6AgAs2", "space_group": "P-62m", "property": "plasma frequency and Fermi velocity", "method": {"name": "r²SCAN", "program": "The DFT code and BoltzTraP2 26.3.1", "known_error": "In our tests on 28 metals, its plasma frequencies missed the measured ones by 13% in the median and were mostly too high, most of all in the magnets Fe and FeSn, at 1.7 and 2.6 times the measured."}, "notes": ["BoltzTraP2 interpolated the bands from 120 irreducible k-points. The sums over the Fermi surface are at 300 K, without spin–orbit coupling. The plasma frequency is Drude's, unscreened. All electrons are taken to have one mean free path λ, which isn't calculated. Correlations that make electrons heavier are left out."], "values": {"plasma_frequency_eV": 3.35, "rms_fermi_velocity_1e5_m_per_s": 3.65, "resistivity_times_mean_free_path_1e-16_ohm_m2": 16.8, "lowest_plasma_frequency_eV": 2.1, "highest_plasma_frequency_eV": 4.99, "resistivity_times_mean_free_path_along_best_axis_1e-16_ohm_m2": 7.57, "resistivity_times_mean_free_path_along_worst_axis_1e-16_ohm_m2": 43.5}, "structure": {"cell": {"a": 7.465, "c": 3.668}, "sites": [["Hf", "3f", 0.4109, 0, 0], ["Hf", "3g", 0.7371, 0, 0.5], ["Ag", "1a", 0, 0, 0], ["As", "2d", "1/3", "2/3", 0.5]], "relaxed_in": "r²SCAN", "starting_structure": "a guess, made by putting other elements into a known structure and scaling its cell"}, "ground_state": {"method": "r²SCAN", "program": "dft", "energy_above_hull_meV_per_atom": 134, "magnetic_order": "none"}, "notes_on_the_results": {"notes": ["The plasma frequency is 2.10 eV in the ab plane and 4.99 along c, with a root mean square of 3.35. On their own k-mesh, these sums have 0.63 states per eV and atom at the Fermi level.", "The resistivity times λ is 43.5 × 10⁻¹⁶ Ω m² in the ab plane and 7.57 along c, with a harmonic mean of 16.8."]}, "run_times": {"this_property": ["r²SCAN single point with band energies, 2 runs (9 atoms, 297 k-points): 60 s (bands at 56 k-points) and 86 s (bands at 120 k-points) on 4 vCPUs (Intel Xeon).", "r²SCAN single point with band energies (9 atoms, 297 k-points, bands at 320 k-points): 27 s on 16 vCPUs (AMD EPYC).", "BoltzTraP2, band interpolation and Boltzmann transport, 2 runs (9 atoms): 4 s (5 bands, 56 irreducible k-points) and 4 s (6 bands, 120 irreducible k-points) on 4 vCPUs (AMD EPYC).", "Together these used 17 vCPU-minutes."]}}